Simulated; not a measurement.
{"series": "Reactions with SiH2Cl2 in the gas: exchange of ligands, by its Si–H, at a precursor's Cl", "what_changes": "the precursor, which may be a fragment of one or the product of its earlier exchanges, and may never have been made", "about": "These values are gathered from the members' own records, and the series may have further members that aren't given here. A pair of members is compared in the methods that have both. The methods disagree on it if two put it in opposite orders, each by more than any stated margin, and it's otherwise too close to tell if one is within that margin. Signs are counted likewise. A percentage is null where the mean size is within the margin. Agreement between methods doesn't show that they're right.", "quantities": [{"quantity": "the reaction's enthalpy at 298 K, in kJ/mol", "methods_and_checks": ["Single points in def2-TZVPD in PySCF, on ωB97X-D3(BJ) structures (or in a few cases ωB97X-V's) that the learned potential OrbMol-v2 proposed, with harmonic thermal terms. Each is one reaction of free molecules in the gas, which was listed by rule, and the pair may react faster in another way. Against measurements on small molecules, ωB97M-V missed three of our five marks. Its reaction enthalpies are off by 7 kJ/mol on average (8%) in 27 cases with no transition metal, which passed, and by 20 (24%) in 14 with one, which missed. Its 16 rates of abstraction are off threefold on average, which passed. Its 12 other rates are off twentyfold, and their changes between like cases by 106%, which missed. The worst are its only two of transition metals: Ti(NMe2)4 with NH3 is ten million times too slow, for no known reason, and Fe(CO)4 with H2, which changes spin, 20,000 times too fast. Its 20 activation energies are off by 7 kJ/mol (42%), which missed. In that order CCSD(T), which lacks that Ti case, is off by 6%, 16%, elevenfold, eightfold and 21%. Four more cases have no calculated rate. Nearly all the rates are of silanes and germanes, and none is of Mo, W, Ru, Rh or Ir, nor of an exchange between centres, a silylation, an addition to an oxo or a transfer of O."], "members": [{"member": "BCl3 + SiH2Cl2 → BHCl2 + SiHCl3", "ωB97M-V": -21.3, "PW6B95-D3(BJ)": -20.4, "PBE0-D3(BJ)": -18.5, "r²SCAN-D4": -19.1}, {"member": "Co(tmeda)Cl2 + SiH2Cl2 → CoH(tmeda)Cl + SiHCl3 (tmeda is tetramethylethylenediamine, C6H16N2) (Co(tmeda)Cl2 as a quartet) (CoH(tmeda)Cl as a quartet)", "ωB97M-V": 86.0, "PW6B95-D3(BJ)": 91.2, "PBE0-D3(BJ)": 88.3, "r²SCAN-D4": 83.5}, {"member": "CoCl2 + SiH2Cl2 → CoHCl + SiHCl3 (CoCl2 as a quartet) (CoHCl as a quartet)", "ωB97M-V": 61.1, "PW6B95-D3(BJ)": 63.7, "PBE0-D3(BJ)": 59.4, "r²SCAN-D4": 71.2}, {"member": "CrO2Cl2 + SiH2Cl2 → CrH(O)2Cl + SiHCl3", "note": "Its own record has doubts.", "ωB97M-V": -21.4, "PW6B95-D3(BJ)": -4.2, "PBE0-D3(BJ)": -3.0, "r²SCAN-D4": 13.5}, {"member": "CuCl + SiH2Cl2 → CuH + SiHCl3", "ωB97M-V": 25.5, "PW6B95-D3(BJ)": 25.6, "PBE0-D3(BJ)": 23.6, "r²SCAN-D4": 15.0}, {"member": "GeCl4 + SiH2Cl2 → GeHCl3 + SiHCl3", "ωB97M-V": -35.9, "PW6B95-D3(BJ)": -34.8, "PBE0-D3(BJ)": -35.0, "r²SCAN-D4": -35.7}, {"member": "HfCl4 + SiH2Cl2 → HfHCl3 + SiHCl3", "note": "Its own record has doubts.", "ωB97M-V": 100.1, "PW6B95-D3(BJ)": 106.2, "PBE0-D3(BJ)": 105.1, "r²SCAN-D4": 108.5}, {"member": "InCl3 + SiH2Cl2 → InHCl2 + SiHCl3", "ωB97M-V": -8.8, "PW6B95-D3(BJ)": -4.8, "PBE0-D3(BJ)": -6.9, "r²SCAN-D4": -8.0}, {"member": "IrCl(CO)3 + SiH2Cl2 → IrH(CO)3 + SiHCl3", "ωB97M-V": -26.3, "PW6B95-D3(BJ)": -23.7, "PBE0-D3(BJ)": -26.9, "r²SCAN-D4": -27.4}, {"member": "IrCl3 + SiH2Cl2 → IrHCl2 + SiHCl3 (IrCl3 as a triplet) (IrHCl2 as a triplet)", "note": "Its own record has doubts.", "ωB97M-V": -124.5, "PBE0-D3(BJ)": -115.8, "r²SCAN-D4": -112.1}, {"member": "MoCl4 + SiH2Cl2 → MoHCl3 + SiHCl3 (MoCl4 as a triplet) (MoHCl3 as a triplet)", "ωB97M-V": 3.3, "PW6B95-D3(BJ)": 16.3, "PBE0-D3(BJ)": 13.2, "r²SCAN-D4": 17.5}, {"member": "MoCl5 + SiH2Cl2 → MoHCl4 + SiHCl3", "ωB97M-V": -49.0, "PW6B95-D3(BJ)": -32.8, "PBE0-D3(BJ)": -36.6, "r²SCAN-D4": -26.0}, {"member": "MoO2Cl2 + SiH2Cl2 → MoH(O)2Cl + SiHCl3", "ωB97M-V": 25.5, "PW6B95-D3(BJ)": 36.5, "PBE0-D3(BJ)": 36.6, "r²SCAN-D4": 43.8}, {"member": "MoOCl3 + SiH2Cl2 → MoH(O)Cl2 + SiHCl3", "ωB97M-V": -14.0, "PW6B95-D3(BJ)": -2.3, "PBE0-D3(BJ)": -4.2, "r²SCAN-D4": 2.1}, {"member": "MoOCl4 + SiH2Cl2 → MoH(O)Cl3 + SiHCl3", "ωB97M-V": -54.8, "PW6B95-D3(BJ)": -38.1, "PBE0-D3(BJ)": -40.9, "r²SCAN-D4": -28.1}, {"member": "NbCl5 + SiH2Cl2 → NbHCl4 + SiHCl3", "ωB97M-V": -1.2, "PW6B95-D3(BJ)": 11.7, "PBE0-D3(BJ)": 8.7, "r²SCAN-D4": 17.4}, {"member": "Ni(tmeda)Cl2 + SiH2Cl2 → NiH(tmeda)Cl + SiHCl3 (tmeda is tetramethylethylenediamine, C6H16N2) (Ni(tmeda)Cl2 as a triplet) (NiH(tmeda)Cl as a triplet)", "note": "Its own record has doubts.", "ωB97M-V": 73.6, "PW6B95-D3(BJ)": 77.9, "PBE0-D3(BJ)": 75.3, "r²SCAN-D4": 71.0}, {"member": "NiCl2 + SiH2Cl2 → NiHCl + SiHCl3 (NiCl2 as a triplet) (NiHCl as a triplet)", "note": "Its own record has doubts.", "ωB97M-V": 46.8, "PW6B95-D3(BJ)": 55.1, "PBE0-D3(BJ)": 51.1, "r²SCAN-D4": 62.6}, {"member": "PtCl2(CO)2 + SiH2Cl2 → PtHCl(CO)2 + SiHCl3", "ωB97M-V": -76.6, "PW6B95-D3(BJ)": -68.6, "PBE0-D3(BJ)": -69.2, "r²SCAN-D4": -66.0}, {"member": "ReCl5 + SiH2Cl2 → ReHCl4 + SiHCl3 (ReCl5 as a triplet) (ReHCl4 as a triplet)", "note": "Its own record has doubts.", "ωB97M-V": -40.2, "PW6B95-D3(BJ)": -28.4, "PBE0-D3(BJ)": -31.3, "r²SCAN-D4": -26.6}, {"member": "RhCl(CO)2 + SiH2Cl2 → RhH(CO)2 + SiHCl3", "note": "Its own record has doubts.", "ωB97M-V": -14.3, "PW6B95-D3(BJ)": -9.8, "PBE0-D3(BJ)": -8.2, "r²SCAN-D4": -0.3}, {"member": "RhCl(PF3)2 + SiH2Cl2 → RhH(PF3)2 + SiHCl3", "note": "Its own record has doubts.", "ωB97M-V": -3.9, "PW6B95-D3(BJ)": 2.6, "PBE0-D3(BJ)": 1.6, "r²SCAN-D4": 11.2}, {"member": "RhCl3 + SiH2Cl2 → RhHCl2 + SiHCl3 (RhHCl2 as a triplet)", "note": "Its own record has doubts.", "ωB97M-V": -118.0, "PW6B95-D3(BJ)": -109.8, "PBE0-D3(BJ)": -119.7, "r²SCAN-D4": -118.2}, {"member": "RuCl4 + SiH2Cl2 → RuHCl3 + SiHCl3", "note": "Its own record has doubts.", "ωB97M-V": -81.4, "PW6B95-D3(BJ)": -70.2, "PBE0-D3(BJ)": -74.0, "r²SCAN-D4": -66.1}, {"member": "ScCl3 + SiH2Cl2 → ScHCl2 + SiHCl3", "ωB97M-V": 119.6, "PW6B95-D3(BJ)": 128.4, "PBE0-D3(BJ)": 127.6, "r²SCAN-D4": 132.8}, {"member": "SiCl4 + SiH2Cl2 → SiHCl3 + SiHCl3", "ωB97M-V": -6.7, "PW6B95-D3(BJ)": -7.2, "PBE0-D3(BJ)": -7.1, "r²SCAN-D4": -7.3}, {"member": "SnCl2 + SiH2Cl2 → SnHCl + SiHCl3", "ωB97M-V": 51.8, "PW6B95-D3(BJ)": 58.8, "PBE0-D3(BJ)": 55.7, "r²SCAN-D4": 58.1}, {"member": "SnCl4 + SiH2Cl2 → SnHCl3 + SiHCl3", "ωB97M-V": -27.3, "PW6B95-D3(BJ)": -24.1, "PBE0-D3(BJ)": -25.6, "r²SCAN-D4": -25.5}, {"member": "TaCl5 + SiH2Cl2 → TaHCl4 + SiHCl3", "ωB97M-V": 21.5, "PW6B95-D3(BJ)": 30.1, "PBE0-D3(BJ)": 27.0, "r²SCAN-D4": 31.9}, {"member": "Ti(CH3)Cl3 + SiH2Cl2 → TiH(CH3)Cl2 + SiHCl3", "ωB97M-V": 88.0, "PW6B95-D3(BJ)": 99.0, "PBE0-D3(BJ)": 99.0, "r²SCAN-D4": 106.3}, {"member": "TiCl4 + SiH2Cl2 → TiHCl3 + SiHCl3", "note": "Its own record has doubts.", "ωB97M-V": 65.4, "PW6B95-D3(BJ)": 79.7, "PBE0-D3(BJ)": 80.4, "r²SCAN-D4": 90.3}, {"member": "VCl4 + SiH2Cl2 → VHCl3 + SiHCl3", "ωB97M-V": 25.5, "PW6B95-D3(BJ)": 40.9, "PBE0-D3(BJ)": 40.8, "r²SCAN-D4": 53.0}, {"member": "VOCl3 + SiH2Cl2 → VH(O)Cl2 + SiHCl3", "ωB97M-V": 24.4, "PW6B95-D3(BJ)": 40.4, "PBE0-D3(BJ)": 41.3, "r²SCAN-D4": 54.4}, {"member": "WCl5 + SiH2Cl2 → WHCl4 + SiHCl3", "note": "Its own record has doubts.", "ωB97M-V": -15.9, "PW6B95-D3(BJ)": -5.1, "PBE0-D3(BJ)": -8.9, "r²SCAN-D4": -3.0}, {"member": "WCl6 + SiH2Cl2 → WHCl5 + SiHCl3", "ωB97M-V": -27.7, "PW6B95-D3(BJ)": -6.4, "PBE0-D3(BJ)": -10.1, "r²SCAN-D4": 6.8}, {"member": "WO2Cl2 + SiH2Cl2 → WH(O)2Cl + SiHCl3", "ωB97M-V": 27.6, "PW6B95-D3(BJ)": 36.6, "PBE0-D3(BJ)": 36.2, "r²SCAN-D4": 41.9}, {"member": "WOCl4 + SiH2Cl2 → WH(O)Cl3 + SiHCl3", "ωB97M-V": -24.4, "PW6B95-D3(BJ)": -13.3, "PBE0-D3(BJ)": -16.1, "r²SCAN-D4": -9.1}, {"member": "YCl3 + SiH2Cl2 → YHCl2 + SiHCl3", "ωB97M-V": 133.3, "PW6B95-D3(BJ)": 139.7, "PBE0-D3(BJ)": 138.0, "r²SCAN-D4": 140.9}, {"member": "ZnCl2 + SiH2Cl2 → ZnHCl + SiHCl3", "ωB97M-V": 13.5, "PW6B95-D3(BJ)": 17.7, "PBE0-D3(BJ)": 16.5, "r²SCAN-D4": 12.8}, {"member": "ZrCl4 + SiH2Cl2 → ZrHCl3 + SiHCl3", "note": "Its own record has doubts.", "ωB97M-V": 99.9, "PW6B95-D3(BJ)": 107.5, "PBE0-D3(BJ)": 106.7, "r²SCAN-D4": 110.5}], "agreement": {"margin": 4.0, "all methods": {"on_each_member's_sign": {"agree": 32, "disagree": 2, "too_close_to_tell": 6}, "on_each_pair's_order": {"agree": 692, "disagree": 26, "too_close_to_tell": 62}}, "PBE0-D3(BJ) against ωB97M-V": {"on_each_member's_sign": {"agree": 36, "disagree": 0, "too_close_to_tell": 4}, "on_each_pair's_order": {"agree": 727, "disagree": 5, "too_close_to_tell": 48}, "mean_difference": 6.88, "mean_absolute_difference_as_percent_of_the_mean_size": 15.3, "mean_absolute_difference_in_changes_between_members_as_percent_of_their_mean_size": 9.2}, "r²SCAN-D4 against ωB97M-V": {"on_each_member's_sign": {"agree": 32, "disagree": 2, "too_close_to_tell": 6}, "on_each_pair's_order": {"agree": 697, "disagree": 26, "too_close_to_tell": 57}, "mean_difference": 12.0, "mean_absolute_difference_as_percent_of_the_mean_size": 27.4, "mean_absolute_difference_in_changes_between_members_as_percent_of_their_mean_size": 17.6}, "PW6B95-D3(BJ) against ωB97M-V": {"on_each_member's_sign": {"agree": 35, "disagree": 0, "too_close_to_tell": 4}, "on_each_pair's_order": {"agree": 684, "disagree": 4, "too_close_to_tell": 53}, "mean_difference": 8.67, "mean_absolute_difference_as_percent_of_the_mean_size": 19.3, "mean_absolute_difference_in_changes_between_members_as_percent_of_their_mean_size": 9.4}}}, {"quantity": "the enthalpy of the fastest path's highest saddle over the free reactants at 298 K, in kJ/mol", "methods_and_checks": ["Single points in def2-TZVPD in PySCF, on ωB97X-D3(BJ) structures (or in a few cases ωB97X-V's) that the learned potential OrbMol-v2 proposed, with harmonic thermal terms. Each is one reaction of free molecules in the gas, which was listed by rule, and the pair may react faster in another way. Against measurements on small molecules, ωB97M-V missed three of our five marks. Its reaction enthalpies are off by 7 kJ/mol on average (8%) in 27 cases with no transition metal, which passed, and by 20 (24%) in 14 with one, which missed. Its 16 rates of abstraction are off threefold on average, which passed. Its 12 other rates are off twentyfold, and their changes between like cases by 106%, which missed. The worst are its only two of transition metals: Ti(NMe2)4 with NH3 is ten million times too slow, for no known reason, and Fe(CO)4 with H2, which changes spin, 20,000 times too fast. Its 20 activation energies are off by 7 kJ/mol (42%), which missed. In that order CCSD(T), which lacks that Ti case, is off by 6%, 16%, elevenfold, eightfold and 21%. Four more cases have no calculated rate. Nearly all the rates are of silanes and germanes, and none is of Mo, W, Ru, Rh or Ir, nor of an exchange between centres, a silylation, an addition to an oxo or a transfer of O."], "members": [{"member": "BCl3 + SiH2Cl2 → BHCl2 + SiHCl3", "ωB97M-V": 93.4, "PW6B95-D3(BJ)": 86.3, "PBE0-D3(BJ)": 77.7, "r²SCAN-D4": 83.5}, {"member": "Co(tmeda)Cl2 + SiH2Cl2 → CoH(tmeda)Cl + SiHCl3 (tmeda is tetramethylethylenediamine, C6H16N2) (Co(tmeda)Cl2 as a quartet) (CoH(tmeda)Cl as a quartet)", "ωB97M-V": 65.3, "PW6B95-D3(BJ)": 56.8, "PBE0-D3(BJ)": 56.9, "r²SCAN-D4": 58.9}, {"member": "CoCl2 + SiH2Cl2 → CoHCl + SiHCl3 (CoCl2 as a quartet) (CoHCl as a quartet)", "ωB97M-V": 51.7, "PW6B95-D3(BJ)": 38.2, "PBE0-D3(BJ)": 39.2, "r²SCAN-D4": 36.8}, {"member": "CrO2Cl2 + SiH2Cl2 → CrH(O)2Cl + SiHCl3", "note": "Its own record has doubts.", "ωB97M-V": 101.8, "PW6B95-D3(BJ)": 94.0, "PBE0-D3(BJ)": 89.9, "r²SCAN-D4": 95.5}, {"member": "CuCl + SiH2Cl2 → CuH + SiHCl3", "ωB97M-V": 29.6, "PW6B95-D3(BJ)": 23.3, "PBE0-D3(BJ)": 13.2, "r²SCAN-D4": -30.2}, {"member": "GeCl4 + SiH2Cl2 → GeHCl3 + SiHCl3", "ωB97M-V": 167.7, "PW6B95-D3(BJ)": 154.9, "PBE0-D3(BJ)": 148.8, "r²SCAN-D4": 149.5}, {"member": "HfCl4 + SiH2Cl2 → HfHCl3 + SiHCl3", "note": "Its own record has doubts.", "ωB97M-V": 103.1, "PW6B95-D3(BJ)": 105.3, "PBE0-D3(BJ)": 110.0, "r²SCAN-D4": 116.1}, {"member": "InCl3 + SiH2Cl2 → InHCl2 + SiHCl3", "ωB97M-V": 69.1, "PW6B95-D3(BJ)": 63.2, "PBE0-D3(BJ)": 57.5, "r²SCAN-D4": 57.7}, {"member": "IrCl(CO)3 + SiH2Cl2 → IrH(CO)3 + SiHCl3", "ωB97M-V": 22.6, "PW6B95-D3(BJ)": 32.9, "PBE0-D3(BJ)": 20.7, "r²SCAN-D4": 23.5}, {"member": "IrCl3 + SiH2Cl2 → IrHCl2 + SiHCl3 (IrCl3 as a triplet) (IrHCl2 as a triplet)", "note": "Its own record has doubts.", "ωB97M-V": -65.6, "PW6B95-D3(BJ)": -75.8, "PBE0-D3(BJ)": -85.9, "r²SCAN-D4": -98.5}, {"member": "MoCl4 + SiH2Cl2 → MoHCl3 + SiHCl3 (MoCl4 as a triplet) (MoHCl3 as a triplet)", "ωB97M-V": 85.0, "PW6B95-D3(BJ)": 74.6, "PBE0-D3(BJ)": 76.5, "r²SCAN-D4": 84.4}, {"member": "MoCl5 + SiH2Cl2 → MoHCl4 + SiHCl3", "ωB97M-V": 43.8, "PW6B95-D3(BJ)": 36.0, "PBE0-D3(BJ)": 33.9, "r²SCAN-D4": 41.6}, {"member": "MoO2Cl2 + SiH2Cl2 → MoH(O)2Cl + SiHCl3", "ωB97M-V": 102.5, "PW6B95-D3(BJ)": 95.2, "PBE0-D3(BJ)": 90.7, "r²SCAN-D4": 96.7}, {"member": "MoOCl3 + SiH2Cl2 → MoH(O)Cl2 + SiHCl3", "ωB97M-V": 46.1, "PW6B95-D3(BJ)": 41.1, "PBE0-D3(BJ)": 34.5, "r²SCAN-D4": 42.7}, {"member": "MoOCl4 + SiH2Cl2 → MoH(O)Cl3 + SiHCl3", "ωB97M-V": 68.1, "PW6B95-D3(BJ)": 59.1, "PBE0-D3(BJ)": 60.2, "r²SCAN-D4": 70.1}, {"member": "NbCl5 + SiH2Cl2 → NbHCl4 + SiHCl3", "ωB97M-V": 61.8, "PW6B95-D3(BJ)": 54.1, "PBE0-D3(BJ)": 52.7, "r²SCAN-D4": 61.2}, {"member": "Ni(tmeda)Cl2 + SiH2Cl2 → NiH(tmeda)Cl + SiHCl3 (tmeda is tetramethylethylenediamine, C6H16N2) (Ni(tmeda)Cl2 as a triplet) (NiH(tmeda)Cl as a triplet)", "note": "Its own record has doubts.", "ωB97M-V": 36.5, "PW6B95-D3(BJ)": 27.4, "PBE0-D3(BJ)": 28.0, "r²SCAN-D4": 24.9}, {"member": "NiCl2 + SiH2Cl2 → NiHCl + SiHCl3 (NiCl2 as a triplet) (NiHCl as a triplet)", "note": "Its own record has doubts.", "ωB97M-V": 32.5, "PW6B95-D3(BJ)": 31.3, "PBE0-D3(BJ)": 30.7, "r²SCAN-D4": 30.4}, {"member": "PtCl2(CO)2 + SiH2Cl2 → PtHCl(CO)2 + SiHCl3", "ωB97M-V": 103.5, "PW6B95-D3(BJ)": 99.5, "PBE0-D3(BJ)": 93.5, "r²SCAN-D4": 97.1}, {"member": "ReCl5 + SiH2Cl2 → ReHCl4 + SiHCl3 (ReCl5 as a triplet) (ReHCl4 as a triplet)", "note": "Its own record has doubts.", "ωB97M-V": 50.7, "PW6B95-D3(BJ)": 48.3, "PBE0-D3(BJ)": 47.9, "r²SCAN-D4": 53.7}, {"member": "RhCl(CO)2 + SiH2Cl2 → RhH(CO)2 + SiHCl3", "note": "Its own record has doubts.", "ωB97M-V": -56.4, "PW6B95-D3(BJ)": -53.7, "PBE0-D3(BJ)": -55.3, "r²SCAN-D4": -53.9}, {"member": "RhCl(PF3)2 + SiH2Cl2 → RhH(PF3)2 + SiHCl3", "note": "Its own record has doubts.", "ωB97M-V": -54.3, "PW6B95-D3(BJ)": -55.6, "PBE0-D3(BJ)": -59.2, "r²SCAN-D4": -57.0}, {"member": "RuCl4 + SiH2Cl2 → RuHCl3 + SiHCl3", "note": "Its own record has doubts.", "ωB97M-V": 59.2, "PW6B95-D3(BJ)": 56.0, "PBE0-D3(BJ)": 50.0, "r²SCAN-D4": 58.6}, {"member": "ScCl3 + SiH2Cl2 → ScHCl2 + SiHCl3", "ωB97M-V": 45.8, "PW6B95-D3(BJ)": 36.1, "PBE0-D3(BJ)": 36.1, "r²SCAN-D4": 39.4}, {"member": "SiCl4 + SiH2Cl2 → SiHCl3 + SiHCl3", "ωB97M-V": 183.8, "PW6B95-D3(BJ)": 169.9, "PBE0-D3(BJ)": 164.7, "r²SCAN-D4": 169.9}, {"member": "SnCl2 + SiH2Cl2 → SnHCl + SiHCl3", "ωB97M-V": 63.1, "PW6B95-D3(BJ)": 54.3, "PBE0-D3(BJ)": 47.8, "r²SCAN-D4": 49.0}, {"member": "SnCl4 + SiH2Cl2 → SnHCl3 + SiHCl3", "ωB97M-V": 131.4, "PW6B95-D3(BJ)": 119.8, "PBE0-D3(BJ)": 113.9, "r²SCAN-D4": 113.9}, {"member": "TaCl5 + SiH2Cl2 → TaHCl4 + SiHCl3", "ωB97M-V": 66.3, "PW6B95-D3(BJ)": 58.4, "PBE0-D3(BJ)": 57.3, "r²SCAN-D4": 64.7}, {"member": "Ti(CH3)Cl3 + SiH2Cl2 → TiH(CH3)Cl2 + SiHCl3", "ωB97M-V": 108.4, "PW6B95-D3(BJ)": 106.1, "PBE0-D3(BJ)": 105.3, "r²SCAN-D4": 115.6}, {"member": "TiCl4 + SiH2Cl2 → TiHCl3 + SiHCl3", "note": "Its own record has doubts.", "ωB97M-V": 112.3, "PW6B95-D3(BJ)": 102.0, "PBE0-D3(BJ)": 97.0, "r²SCAN-D4": 104.1}, {"member": "VCl4 + SiH2Cl2 → VHCl3 + SiHCl3", "ωB97M-V": 98.3, "PW6B95-D3(BJ)": 88.2, "PBE0-D3(BJ)": 83.7, "r²SCAN-D4": 89.0}, {"member": "VOCl3 + SiH2Cl2 → VH(O)Cl2 + SiHCl3", "ωB97M-V": 96.7, "PW6B95-D3(BJ)": 87.1, "PBE0-D3(BJ)": 85.5, "r²SCAN-D4": 92.4}, {"member": "WCl5 + SiH2Cl2 → WHCl4 + SiHCl3", "note": "Its own record has doubts.", "ωB97M-V": 53.6, "PW6B95-D3(BJ)": 46.2, "PBE0-D3(BJ)": 44.1, "r²SCAN-D4": 53.4}, {"member": "WCl6 + SiH2Cl2 → WHCl5 + SiHCl3", "ωB97M-V": 83.2, "PW6B95-D3(BJ)": 82.7, "PBE0-D3(BJ)": 86.2, "r²SCAN-D4": 103.9}, {"member": "WO2Cl2 + SiH2Cl2 → WH(O)2Cl + SiHCl3", "ωB97M-V": 104.2, "PW6B95-D3(BJ)": 96.4, "PBE0-D3(BJ)": 92.4, "r²SCAN-D4": 97.7}, {"member": "WOCl4 + SiH2Cl2 → WH(O)Cl3 + SiHCl3", "ωB97M-V": 71.8, "PW6B95-D3(BJ)": 63.4, "PBE0-D3(BJ)": 64.4, "r²SCAN-D4": 74.1}, {"member": "YCl3 + SiH2Cl2 → YHCl2 + SiHCl3", "ωB97M-V": 36.8, "PW6B95-D3(BJ)": 28.8, "PBE0-D3(BJ)": 29.6, "r²SCAN-D4": 33.0}, {"member": "ZnCl2 + SiH2Cl2 → ZnHCl + SiHCl3", "ωB97M-V": 85.2, "PW6B95-D3(BJ)": 73.1, "PBE0-D3(BJ)": 72.8, "r²SCAN-D4": 72.1}, {"member": "ZrCl4 + SiH2Cl2 → ZrHCl3 + SiHCl3", "note": "Its own record has doubts.", "ωB97M-V": 95.8, "PW6B95-D3(BJ)": 85.8, "PBE0-D3(BJ)": 88.7, "r²SCAN-D4": 96.0}], "agreement": {"margin": 4.0, "all methods": {"on_each_member's_sign": {"agree": 38, "disagree": 1}, "on_each_pair's_order": {"agree": 651, "disagree": 19, "too_close_to_tell": 71}}, "PW6B95-D3(BJ) against ωB97M-V": {"on_each_member's_sign": {"agree": 39, "disagree": 0}, "on_each_pair's_order": {"agree": 678, "disagree": 3, "too_close_to_tell": 60}, "mean_difference": -6.76, "mean_absolute_difference_as_percent_of_the_mean_size": 9.8, "mean_absolute_difference_in_changes_between_members_as_percent_of_their_mean_size": 9.6}, "PBE0-D3(BJ) against ωB97M-V": {"on_each_member's_sign": {"agree": 39, "disagree": 0}, "on_each_pair's_order": {"agree": 676, "disagree": 4, "too_close_to_tell": 61}, "mean_difference": -9.56, "mean_absolute_difference_as_percent_of_the_mean_size": 13.1, "mean_absolute_difference_in_changes_between_members_as_percent_of_their_mean_size": 12.3}, "r²SCAN-D4 against ωB97M-V": {"on_each_member's_sign": {"agree": 38, "disagree": 1}, "on_each_pair's_order": {"agree": 662, "disagree": 14, "too_close_to_tell": 65}, "mean_difference": -6.23, "mean_absolute_difference_as_percent_of_the_mean_size": 11.5, "mean_absolute_difference_in_changes_between_members_as_percent_of_their_mean_size": 22.5}}}]}